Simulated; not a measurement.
{"formula": "La3Bi13Ti12O48", "space_group": "P1", "property": "band gap", "method": {"name": "HSE06, without phonons or spin–orbit coupling, but for the values that name the coupling", "program": "dft", "known_error": "In our tests on 25 oxides of early transition metals to which it gave 2 to 4 eV, HSE06 missed the measured gap, mostly an edge of absorption, by 0.4 eV on average, and was usually too wide."}, "notes": ["Whether the gap is direct is left open, since the calculated cell is nearly 2 copies of a smaller one, whose bands it folds together.", "The change that spin–orbit coupling makes to the gap is from HSE06 made self-consistent with it."], "structure": {"cell": {"a": 5.434, "b": 10.818, "c": 16.824, "alpha": 89.97, "beta": 80.91, "gamma": 89.84}, "sites": [["La", "1a", -0.0001, 0.0015, 0.0004], ["La", "1a", 0.0002, 0.5037, 0.002], ["La", "1a", 0.4983, 0.2551, 0.9995], ["Bi", "1a", 0.1839, 0.0069, 0.7385], ["Bi", "1a", 0.1883, 0.5075, 0.7408], ["Bi", "1a", 0.3438, 0.994, 0.4494], ["Bi", "1a", 0.346, 0.4937, 0.4497], ["Bi", "1a", 0.4209, 0.7435, 0.2966], ["Bi", "1a", 0.4227, 0.2442, 0.2957], ["Bi", "1a", 0.5306, 0.7596, 0.0143], ["Bi", "1a", 0.6866, 0.2508, 0.7387], ["Bi", "1a", 0.6869, 0.7487, 0.7402], ["Bi", "1a", 0.845, 0.2652, 0.4499], ["Bi", "1a", 0.8448, 0.7651, 0.4497], ["Bi", "1a", 0.9214, 0.0161, 0.2954], ["Bi", "1a", 0.9244, 0.5149, 0.2957], ["Ti", "1a", 0.074, 0.2541, 0.874], ["Ti", "1a", 0.0738, 0.7525, 0.8726], ["Ti", "1a", 0.1983, 0.7538, 0.6164], ["Ti", "1a", 0.1996, 0.2551, 0.6159], ["Ti", "1a", 0.4336, 0.0081, 0.1286], ["Ti", "1a", 0.4332, 0.5014, 0.1296], ["Ti", "1a", 0.5717, 0.507, 0.8752], ["Ti", "1a", 0.5748, 0.002, 0.8727], ["Ti", "1a", 0.6969, 0.0025, 0.6166], ["Ti", "1a", 0.6995, 0.5026, 0.6163], ["Ti", "1a", 0.9349, 0.2531, 0.1277], ["Ti", "1a", 0.9461, 0.7523, 0.1311], ["O", "1a", -0.0003, 0.2785, 0.9888], ["O", "1a", 0.0882, 0.7162, 0.7543], ["O", "1a", 0.0904, 0.2195, 0.7561], ["O", "1a", 0.1083, 0.1337, 0.3728], ["O", "1a", 0.1079, 0.3839, 0.373], ["O", "1a", 0.1091, 0.8837, 0.3726], ["O", "1a", 0.11, 0.6336, 0.3732], ["O", "1a", 0.1744, 0.8852, 0.1131], ["O", "1a", 0.1803, 0.3826, 0.1145], ["O", "1a", 0.2011, 0.6318, 0.0976], ["O", "1a", 0.2052, 0.1307, 0.0933], ["O", "1a", 0.2422, 0.2809, 0.5113], ["O", "1a", 0.2427, 0.7812, 0.512], ["O", "1a", 0.2446, 0.604, 0.8836], ["O", "1a", 0.2614, 0.1108, 0.892], ["O", "1a", 0.3333, 0.8638, 0.8594], ["O", "1a", 0.3489, 0.3577, 0.8616], ["O", "1a", 0.374, 0.0314, 0.2337], ["O", "1a", 0.3737, 0.527, 0.235], ["O", "1a", 0.3781, 0.6036, 0.6263], ["O", "1a", 0.3773, 0.1038, 0.6253], ["O", "1a", 0.4396, 0.8644, 0.6514], ["O", "1a", 0.4443, 0.3626, 0.65], ["O", "1a", 0.4957, 0.4793, 0.9882], ["O", "1a", 0.5155, 0.9746, 0.987], ["O", "1a", 0.5849, 0.041, 0.7551], ["O", "1a", 0.5894, 0.5359, 0.7546], ["O", "1a", 0.6073, 0.8742, 0.3729], ["O", "1a", 0.6079, 0.1242, 0.3729], ["O", "1a", 0.6084, 0.374, 0.3727], ["O", "1a", 0.6093, 0.6244, 0.3734], ["O", "1a", 0.6691, 0.8684, 0.1146], ["O", "1a", 0.6809, 0.3737, 0.114], ["O", "1a", 0.7019, 0.6255, 0.0965], ["O", "1a", 0.7037, 0.1237, 0.0949], ["O", "1a", 0.7427, 0.476, 0.5115], ["O", "1a", 0.7438, 0.9757, 0.512], ["O", "1a", 0.7487, 0.6499, 0.8856], ["O", "1a", 0.7616, 0.145, 0.8889], ["O", "1a", 0.8461, 0.398, 0.8633], ["O", "1a", 0.8453, 0.8957, 0.8531], ["O", "1a", 0.8744, 0.2257, 0.2332], ["O", "1a", 0.8778, 0.6526, 0.6259], ["O", "1a", 0.8823, 0.7293, 0.2361], ["O", "1a", 0.8781, 0.152, 0.6271], ["O", "1a", 0.9392, 0.8919, 0.6518], ["O", "1a", 0.9427, 0.392, 0.6501], ["O", "1a", 0.968, 0.7761, 0.9866]], "relaxed_in": "r²SCAN", "starting_structure": "a guess, made by putting other elements into another crystal's structure, and relaxing or resizing it with learned potentials"}, "values": {"band_gap_eV": 3.76, "gap_type": null, "least_direct_gap_eV": null, "band_gap_with_spin_orbit_eV": 3.55}, "ground_state": {"method": "r²SCAN", "program": "dft", "energy_above_hull_meV_per_atom": 0, "band_gap_eV": 2.73, "band_gap_with_spin_orbit_eV": 2.69, "magnetic_order": "none"}, "run_times": {"this_property": ["HSE06 single point with band energies, 2 runs (76 atoms, 6 k-points): 1.9 min (bands at 2 k-points) and 6.0 min (bands at 7 k-points) on 32 vCPUs (Intel Xeon).", "HSE06+SOC single point with band energies (76 atoms, 6 k-points, bands at 2 k-points): 19 min on 32 vCPUs (Intel Xeon).", "Together these used 15 vCPU-hours."]}}